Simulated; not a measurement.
{"material": "P4/mbm Hf₃Si₂(100) on P4₂/nmc ZrO₂(001)", "family": "metals on semiconductors and insulators", "design": {"substrate": "ZrO2 P4_2/nmc", "film": "Hf3Si2", "fit": 1}, "method": "One abrupt interface between two stoichiometric slabs in vacuum, at 0 K, with the film strained to the substrate. Indices are on the axes of each space group's standard setting. Each crystal was relaxed beforehand in r²SCAN+rVV10 in VASP. The learned potential PET-MAD ranked its faces and endings, and with D3 chose the arrangement, and but for magnetic metals and some other magnets set the film's thinning and inner displacements and each slab's far face, which DFT holds as they are. r²SCAN+rVV10 in our DFT code (PAW, 480 eV, dipole correction) relaxed up to 6 Å on each side of the interface, and the same atoms of each slab alone, for up to three pairs of endings. The values are those of the pair with the highest work of separation less the cost of its two cuts, which is the potential's less what the bare slabs gain in DFT. Band edges are those of the unstrained bulk crystals in HSE06, plus any spin–orbit shift from r²SCAN in VASP, lined up by the atoms' potentials in each slab's middle, and followed to the interface along any field there.", "check_against_measurements": {"summary": "The barriers were compared with published measurements on 249 pairs, whatever face was measured and with a pair's two barriers related by its measured gap, and were 0.45 eV off for electrons and 0.53 for holes (root mean square), with the largest misses on wide gaps. Their differences between two substrates under one metal beat predicting none, though for electrons only narrowly without the gaps of over 5 eV, but those between two metals on one substrate didn't: they were 0.44 eV off against 0.38, though 70% of those measured at 0.2 eV or more had the right sign. The works were compared with those of 62 pairs, mostly from liquid drops on ceramics or glass and then raised by 28% (the median by which the solid metals' calculated surface energies exceed their liquids' measured surface tensions), and were 0.76 J/m² too high on average, most of all on nitrides, SiC and diamond, and their differences were worse than predicting none (1.04 against 0.54 J/m²). The dipole is unchecked. Where two metals' barriers were calculated to differ by 0.65 eV or more, the measured difference was typically a third of that, so a ranking of metals is the calculation's, and may not hold in real contacts. The 25 electron barriers that were calculated at 0.6 eV or less, with 1.5 eV or more for holes, were 0.5 eV too low on average. About a fifth of the library was added after this comparison: most of its magnets, ordered alloys and semimetals, every crystal of over 24 atoms, and those with Pr, Nd or a noble gas. Eleven electron barriers with those metals, seven of them Cr's, were then 0.77 eV off, or 0.43 without Cr on BN, which was 2.2 eV too low. Three more were stopped unfinished.", "properties": {"electron barrier": {"bar": "missed, with an error in a change of substrate of 0.63 eV, against a bar of 0.40 and 1.31 for predicting no change", "least_change_taken_as_resolved": "0.65 eV"}, "hole barrier": {"bar": "missed, with an error in a change of substrate of 0.80 eV, against a bar of 0.40 and 1.71 for predicting no change", "least_change_taken_as_resolved": "0.8 eV"}}, "failed": {"a barrier's change between two metals on one substrate": "an error of 0.44 eV, against a bar of 0.40 and 0.38 for predicting no change", "work of separation": "an error in a change of 1.04 J/m², against a bar of 0.45 and 0.54 for predicting no change"}}, "known_limit": "Against measurements of liquid metals on crystals with a gap, this method's works of separation did worse than predicting no change. They are those of ideal, clean faces, and can be many times the measured ones, above all on diamond, SiC and nitrides.", "warnings": ["Nothing tests how far the two crystals would react in time, or whether this interface could be grown. Other faces, endings or oxygen contents can give very different values."], "substrate": {"formula": "ZrO2", "space_group": "P4_2/nmc", "lattice_lengths_A": [3.596, 3.596, 5.201], "face": "(001)", "cells_in_the_ending": 1, "outer_planes_before_relaxing": "O, Zr at 1.0 Å, O at 2.1 Å, O at 2.6 Å", "on_the_relaxed_bare_face": "each element's outermost atom lies at a depth of 0.0 Å for O and 0.9 Å for Zr", "hse06_gap_eV": 5.69, "r2scan_rvv10_gap_without_spin_orbit_coupling_eV": 4.58, "spin_orbit_coupling_included": true, "bare_ionisation_energy_eV": 8.89, "bare_electron_affinity_eV": 3.19}, "film": {"formula": "Hf3Si2", "space_group": "P4/mbm", "lattice_lengths_A": [6.986, 6.986, 3.644], "face": "(100)", "cells_in_the_ending": 1, "outer_planes_before_relaxing": "Si, Hf at 0.3 Å, Hf at 1.4 Å, Si at 1.8 Å", "on_the_relaxed_bare_face": "each element's outermost atom lies at a depth of 0.0 Å for Si and 0.5 Å for Hf", "note": "The lattice lengths are the unstrained crystal's, and the bare levels the strained film's.", "bare_work_function_eV": 4.2}, "fit": "1 cell of Hf₃Si₂(100) on 2 of ZrO₂(001), with [001] along [100], in 25.9 Å² and 62 atoms; the film is strained by +2.9% and −1.3% in the plane and +0.0% along its normal", "values": {"electron_barrier_eV": 1.19, "hole_barrier_eV": 4.5, "work_of_separation_J_per_m2": 2.19, "shortest_distance_across_A": 1.99, "interface_dipole_eV": -0.19}, "standard_errors": {}, "definitions": {"electron_barrier_eV": "The substrate's conduction edge less the Fermi level.", "hole_barrier_eV": "The Fermi level less the substrate's valence edge.", "work_of_separation_J_per_m2": "The energy to part the interface into two relaxed slabs, with the film still strained.", "shortest_distance_across_A": "The shortest distance between an atom of the substrate and one of the film.", "interface_dipole_eV": "How far joining raises the film's levels against the substrate's, from where a common vacuum level puts them."}, "search": ["the learned potential PET-MAD, with D3's dispersion, relaxed 30 placings of 3 pairs of endings, and has a work of separation of 2.48 J/m² for this one", "ZrO₂ ends, before relaxing and in one cell of its face, in O, Zr at 1.0 Å, O at 2.1 Å, O at 2.6 Å", "Hf₃Si₂ ends, before relaxing and in one cell of its face, in Si, Hf at 0.3 Å, Hf at 1.4 Å, Si at 1.8 Å"], "other_endings": ["in the same DFT with Hf₃Si₂ ending in Hf, Si at 0.9 Å, Hf at 1.2 Å, Hf at 2.3 Å, which ranks 0.16 J/m² behind: electron barrier 0.86 eV, hole barrier 4.84 eV, dipole −0.58 eV and work of separation 2.02 J/m², with a bare work function of 3.47 eV for Hf₃Si₂ and Hf–O nearest across (its joined cell's furthest atom, of O, moved 0.33 Å)", "in the same DFT with Hf₃Si₂ ending in Hf, Si at 0.3 Å, Hf at 1.2 Å, Si at 2.1 Å, which ranks 0.17 J/m² behind: electron barrier 1.23 eV, hole barrier 4.47 eV, dipole −0.50 eV and work of separation 2.17 J/m², with a bare work function of 3.92 eV for Hf₃Si₂ and Hf–O nearest across (its joined cell's furthest atom, of O, moved 0.99 Å)"], "bonding": "shortest distance across 1.99 Å (Hf–O, the film's atom first); contacts within 1.17 times their covalent radii and 0.7 Å of both atoms' shortest: Hf–O 7.7 per nm² at 1.99–2.21 Å, Si–Zr 7.7 per nm² at 2.92–2.93 Å", "structure": {"cell_A": [[3.596, 0.0, 0.0], [0.0, 7.192, 0.0], [0.0, 0.0, 44.8]], "symbols": "O Zr O O Zr O O Zr O O Zr O O Zr O O Zr O O Zr O O Zr O O Zr O O Zr O O Zr O O Zr O O Zr O O Zr O Hf Si Hf Hf Si Hf Si Hf Hf Si Hf Si Hf Hf Si Hf Si Hf Hf Si", "substrate_atoms": 42, "positions_from_the_learned_potential_A": [[1.78, 0.01, 6.53], [1.78, 1.8, 7.48], [3.58, 1.81, 8.42], [1.78, 0.01, 9.15], [3.58, 0.0, 10.12], [3.59, 1.8, 11.12], [1.8, 0.0, 11.73], [1.8, 1.8, 12.74], [0.0, 1.8, 13.78], [1.8, 0.0, 14.3], [0.0, 0.0, 15.34], [0.0, 1.8, 16.38], [1.8, 0.0, 16.9], [1.8, 1.8, 17.94], [0.0, 1.8, 19.02], [1.79, 0.02, 19.55], [3.59, 0.05, 20.56], [3.52, 1.84, 21.64], [1.73, 0.07, 22.16], [1.76, 1.84, 23.21], [3.55, 1.57, 24.28], [1.78, 3.6, 6.53], [1.78, 5.4, 7.48], [3.58, 5.4, 8.42], [1.78, 3.6, 9.15], [3.58, 3.6, 10.12], [3.59, 5.4, 11.12], [1.8, 3.6, 11.73], [1.8, 5.39, 12.74], [0.0, 5.39, 13.78], [1.8, 3.6, 14.3], [0.0, 3.6, 15.34], [0.0, 5.39, 16.38], [1.8, 3.6, 16.9], [1.8, 5.39, 17.94], [0.0, 5.4, 18.99], [1.8, 3.59, 19.53], [0.01, 3.58, 20.51], [3.53, 5.38, 21.54], [1.72, 3.59, 22.16], [1.74, 5.41, 23.03], [3.54, 6.05, 23.91], [1.75, 0.84, 38.27], [1.75, 5.35, 37.53], [3.55, 3.24, 37.17], [3.55, 6.86, 36.1], [1.75, 1.79, 35.76], [1.75, 4.49, 34.9], [1.75, 0.01, 34.02], [3.55, 2.14, 33.68], [3.55, 5.73, 32.63], [1.75, 3.61, 32.28], [1.75, 0.89, 31.42], [1.75, 5.36, 30.55], [3.55, 3.22, 30.21], [3.55, 6.85, 29.17], [1.75, 1.78, 28.72], [1.75, 4.45, 28.02], [1.75, 7.18, 27.11], [3.55, 2.04, 26.43], [3.55, 5.68, 25.86], [1.75, 3.79, 25.43]], "relaxed_positions_A": [[1.78, 0.01, 6.53], [1.78, 1.8, 7.48], [3.58, 1.81, 8.42], [1.78, 0.01, 9.15], [3.58, 0.0, 10.12], [3.59, 1.8, 11.12], [1.8, 0.0, 11.73], [1.8, 1.8, 12.74], [0.0, 1.8, 13.78], [1.8, 0.0, 14.3], [0.0, 0.0, 15.34], [0.0, 1.8, 16.38], [1.8, 0.0, 16.9], [1.8, 1.8, 17.94], [-0.0, 1.79, 18.99], [1.8, -0.0, 19.53], [3.59, 0.06, 20.58], [3.58, 1.84, 21.61], [1.78, 0.08, 22.15], [1.77, 1.86, 23.24], [3.57, 1.55, 24.25], [1.78, 3.6, 6.53], [1.78, 5.4, 7.48], [3.58, 5.4, 8.42], [1.78, 3.6, 9.15], [3.58, 3.6, 10.12], [3.59, 5.4, 11.12], [1.8, 3.6, 11.73], [1.8, 5.39, 12.74], [0.0, 5.39, 13.78], [1.8, 3.6, 14.3], [0.0, 3.6, 15.34], [0.0, 5.39, 16.38], [1.8, 3.6, 16.9], [1.8, 5.39, 17.94], [-0.0, 5.37, 18.95], [1.8, 3.57, 19.51], [-0.0, 3.58, 20.52], [3.58, 5.38, 21.51], [1.78, 3.59, 22.16], [1.78, 5.42, 23.02], [3.57, 6.05, 23.89], [1.76, 0.89, 38.29], [1.77, 5.4, 37.55], [3.56, 3.28, 37.19], [3.57, 6.91, 36.13], [1.77, 1.84, 35.79], [1.76, 4.53, 34.93], [1.77, 0.06, 34.05], [3.57, 2.18, 33.7], [3.57, 5.78, 32.65], [1.77, 3.66, 32.31], [1.77, 0.94, 31.44], [1.77, 5.41, 30.57], [3.57, 3.26, 30.22], [3.57, 6.89, 29.16], [1.77, 1.81, 28.73], [1.77, 4.5, 28.05], [1.77, 7.18, 27.1], [3.57, 2.07, 26.4], [3.57, 5.65, 25.84], [1.77, 3.79, 25.45]], "largest_force_eV_per_A": 0.03}, "run_times": ["structure search with the learned potential PET-MAD and D3 (62 atoms): 240 s on 16 vCPUs (AMD EPYC).", "r²SCAN+rVV10 potentials and edges of a bulk crystal in our DFT code (6 atoms): 4 s on 16 vCPUs (AMD EPYC).", "HSE06 band edges of a bulk crystal in our DFT code (6 atoms): 6 s on 16 vCPUs (AMD EPYC).", "r²SCAN+rVV10 relaxation of a slab in our DFT code, 7 runs (20 to 62 atoms): 40 to 453 s each on 16 vCPUs (Intel Xeon).", "r²SCAN+rVV10 single point of a slab in our DFT code, 7 runs (20 to 62 atoms): 39 to 265 s each on 16 vCPUs (Intel Xeon)."]}